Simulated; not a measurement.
{"formula": "Sc5Rh6Au", "space_group": "Immm", "property": "orbital make-up of the electronic states", "method": {"name": "r²SCAN, with Löwdin's projections of the states", "program": "our DFT code", "known_error": "In our tests on 61 crystals, our DFT code and VASP agreed within 0.05 eV on a centre and 1 point on a share nine times in ten, but another choice of orbitals often changes a share by 10 to 60% of itself, and typically moves a centre by 0.1 eV, or by 0.3 for an early metal's d and 0.7 for a metal's p."}, "notes": ["Our DFT code projects the states on free atoms' orbitals, made orthogonal by Löwdin's method, and our own script averages over energy, so counts and shares are approximate.", "A shell's centre is the mean energy of the middle 80% of its filled states, over all its element's atoms, and its marks are the means around their 10% and 90% points. Its count includes its share of the bonds, so a formally empty shell has one too.", "Energies are from the Fermi level, and states are counted down to −12 eV, or −17 for Sc 3d. A shell may have gaps between its marks, so its centre is a mean and needn't be a level. Weight in a distant band can pull a mark far out, and the centre too.", "Densities of states are of both spins, and are converged to about 5%, except beside narrow peaks and in dips. Those at the Fermi level are averaged over about 0.1 eV, so beside a steep edge they take in its tail.", "The rest of the states lies in shells that aren't named, such as most elements' outer s, or in no orbital, as between the atoms. Most metals' empty p shells aren't projected on, so their neighbours' counts and shares take in part of that weight.", "The d shell of Sc is wide enough to take in part of the neighbours' states, so its weight in the filled states and at the Fermi level can be too high.", "These states are calculated without spin–orbit coupling, which would split Au 5d."], "values": {"filled_shells": {"Sc 3d": {"electrons_per_atom": 1.8, "centre_eV": -2.52, "lower_mark_eV": -4.2, "upper_mark_eV": -0.7}, "Rh 4d": {"electrons_per_atom": 8.5, "centre_eV": -2.45, "lower_mark_eV": -4.0, "upper_mark_eV": -1.1}, "Au 5d": {"electrons_per_atom": 9.6, "centre_eV": -4.66, "lower_mark_eV": -5.3, "upper_mark_eV": -1.8}}, "states_at_the_fermi_level_per_eV_per_atom": 0.33, "mean_states_per_eV_per_atom_in_ranges_from_the_fermi_level": {"−1.5 to 0 eV": 0.77, "−0.3 to 0 eV": 0.45, "0 to 0.3 eV": 0.28, "0 to 1.5 eV": 0.46}, "shares_at_the_fermi_level_percent": {"Sc 3d": 35, "Rh 4d": 33, "Au 5d": 2, "the rest": 30}, "states_at_the_fermi_level_per_eV_per_atom_of_its_element": {"Sc 3d": 0.27, "Rh 4d": 0.22, "Au 5d": 0.087}}, "structure": {"cell": {"a": 4.458, "b": 6.526, "c": 13.378}, "sites": [["Sc", "2a", 0, 0, 0], ["Sc", "4i", 0, 0, 0.3502], ["Sc", "4j", 0.5, 0, 0.1736], ["Rh", "4h", 0, 0.272, 0.5], ["Rh", "8l", 0, 0.2419, 0.1694], ["Au", "2d", 0.5, 0, 0.5]], "relaxed_in": "r²SCAN", "starting_structure": "a guess, made by putting other elements into another crystal's structure, and relaxing or resizing it with learned potentials"}, "ground_state": {"method": "r²SCAN", "program": "our DFT code", "energy_above_hull_meV_per_atom": 0, "magnetic_order": "none"}, "notes_on_the_results": {"notes": ["Within 1.5 eV of the Fermi level the density of states, per eV and atom and averaged over about 0.1 eV, is highest (1.55) at the lower end of that range. Within 1.5 eV of the Fermi level it is lowest (0.24) at +0.30 eV."]}, "run_times": {"this_property": ["Our DFT code, r²SCAN single point with density of states (12 atoms, 9×9×9 k-mesh, 16×16×16 k-mesh for the density of states): 68 s on 16 vCPUs (AMD EPYC)."]}}